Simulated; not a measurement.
{"film": "amorphous In–Ga oxide (In:Ga = 1:5)", "defect": "an added N₂ molecule", "series": "N₂ molecules in amorphous In–Ga oxide (In:Ga = 1:5), from site to site", "method": "Plane-wave PAW DFT in our DFT code, at the one k-point (¼, ¼, ¼) and at the film's own fixed lattice. r²SCAN found the structures, with the middle of a smooth cutoff at 330 eV in the searches and then at 540 eV. HSE06, DD-PBE0 and HISS are single points at those structures, at 510 eV. DD-PBE0 has 1/ε∞ = 0.298 of exact exchange, by the film's calculated ε∞, and HISS is a double range-separated hybrid. An even number of electrons was relaxed without spin, and then tested for a lower magnetic state in r²SCAN, but not in the hybrids. \"HSE06, relaxed\" is no single point, but has each structure converged again in HSE06. At each charge DFT relaxed starting structures about the site. Where a first round of those gave a form of the wanted sort, with an even number of electrons, a learned potential proposed more. The lowest form of that sort was taken, which needn't be the lowest in the cell. Where hops were searched, it then settled, step by step, into any lower minimum that it reaches with its charge kept, either over less than 0.2 eV or, if that minimum is no hop away, by a way no higher than its lowest hop. The film wasn't annealed about it. Only whole, neutral N₂ was searched. The first starts lay within about 3.5 Å of the chosen O, and were followed wherever they relaxed to. No dispersion correction was added, which would lower a molecule's energy in the film. Its turning and rattling are treated as harmonic vibrations, which is crude in a wide void. A formation energy counts from the free molecule at rest. The edges are from a 2×2×2 mesh through Γ. Electrons that spread over more than a quarter of the atoms are the band's, and give no value. Atoms' charges and spins, lengths and harmonic wavenumbers are r²SCAN's, the last with all but the defect's own atoms held. A free energy adds the ideal gases, those atoms' modes and an O₂'s spin states, less the chosen O's three modes for each O of the film that those atoms include or replace, and no other change in the film's vibrations or edges. To see whether the glass itself had relaxed, each of r²SCAN's forms was undone and relaxed, which can miss a gain. A form one hop away wasn't, and may include one. It's the end of a hop that was recorded, and others may end lower. In, Ga and Zn count as bonded to O, F or N within 2.65, 2.35 and 2.5 Å, and to Cl within 0.35 more. Two anions are bonded within 2.1 Å, or 2.3 with Cl. A metal's count of O leaves out an added O₂. Its bond to O is broken or made if it passes that length by 0.15 Å on both sides. Coordinates are in Å from the middle of the defect's anions, or from the O that has most of a lone hole, as are a form's distances to the chosen site and to other forms. The film's change leaves out any atom that is added or taken out, with its bonds.", "film's_making": "The film is modelled by 8 cubic, periodic and stoichiometric cells of 180 atoms, with no surface and no hydrogen of their own. A learned potential cooled each from a melt, at 10 K/ps from 1,900 to 700 K, at no pressure. r²SCAN relaxed the cells to zero pressure, though a cube keeps a shear stress of about 1 GPa, and aged them: it put a vacancy (neutral, and +2) or a proton at each O, or a hydride beside each metal atom, relaxed, undid that and relaxed again, and kept any form that was over 0.04 eV lower with no O–O or metal–metal bond. A wider search can still find lower ones. A sputtered or ALD film isn't made so, and its structure may differ.", "known_errors": "At 30 sites of ten such defects in three compositions, r²SCAN's search was repeated with up to twice the starts and other random shakes. Of their 55 forms, 51 kept their energy within 0.05 eV. The other four differed by 0.3 to 0.5 eV (20 to 35% of r²SCAN's mean gap), two each way, so a search can miss a lower form. In cells four times as large, relaxed again in r²SCAN at the lower cutoff and with no new search, 55 formation energies moved by 0.13 eV, and 39 levels by 0.12 (root mean squares; both about 9% of that gap). Those of charged added O, of two holes and of two trapped electrons moved by up to 0.5. At the same structures, 16 r²SCAN levels differed in VASP by 0.04 eV, and 47 formation energies by 0.08 (root mean squares; 3 and 6% of that gap).", "lab_check": "No energy or level of this defect in an amorphous film was compared with a measurement, so those and their trends with composition are unchecked.", "cell": {"atoms": "In12 Ga60 O108", "side_Å": 12.98, "film's_density_g/cm³": 5.5}, "site": "cell 2, site 86, an O that was chosen beside its cell's widest void", "cell's_gap_eV": {"r²SCAN": 2.07, "HSE06": 3.18, "DD-PBE0": 4.38, "HISS": 4.22, "HSE06, relaxed": 3.21}, "charges": [{"charge": "0", "starting_structures": "27", "it_is": "an N₂ molecule", "bonds": ["N–N at 1.093 Å"], "its_anions": [{"atom": "N", "its_metals_(and_how_many_O_each_has)": "none", "Bader_charge_e": -0.08}, {"atom": "N", "its_metals_(and_how_many_O_each_has)": "none", "Bader_charge_e": 0.01}], "from_the_chosen_site_Å": 2.54, "film's_change": {"furthest_move": "O by 0.37 Å"}, "its_own_atoms'_wavenumbers_cm⁻¹": [2401, 256, 235, 223, 176, 102], "formation_energy_eV": {"r²SCAN": 0.94, "HSE06": 1.26, "DD-PBE0": 1.2, "HISS": 1.07, "HSE06, relaxed": 1.26}, "to_add_for_a_free_energy_eV": {"against": "1 bar of N₂", "100 °C": 0.6}}], "note_on_the_runs": "A run of rough relaxations has up to four, with the time of all and the steps of the longest.", "run_times": ["rough r²SCAN relaxations of a search, in our DFT code, 9 runs (180 to 182 atoms): 108 to 1,343 s each on 4 vCPUs (AMD EPYC, Intel Xeon).", "relaxations with a learned potential, and not DFT (182 atoms): 8 s on one shared H100.", "r²SCAN relaxation and single point, in our DFT code, 2 runs (180 to 182 atoms): 320 to 396 s each on 8 vCPUs (AMD EPYC, Intel Xeon).", "single points in HSE06, DD-PBE0, HISS, with the search for lower states, in our DFT code, 2 runs (180 to 182 atoms): 41 to 66 s each on one H100.", "HSE06 relaxation and single point, in our DFT code, 2 runs (180 to 182 atoms): 23 to 39 s each on one H100.", "r²SCAN force constants by finite differences, in our DFT code, 2 runs (180 to 182 atoms): 331 to 1,175 s each on 8 vCPUs (AMD EPYC, Intel Xeon).", "the molecule N₂ in each method, with its modes, in our DFT code (2 atoms): 297 s on 8 vCPUs (AMD EPYC).", "single points in r²SCAN, HSE06, DD-PBE0, HISS, with the search for lower states, in our DFT code (180 atoms): 142 s on one H100.", "single points in HSE06, with the search for lower states, in our DFT code (180 atoms): 39 s on one H100."]}